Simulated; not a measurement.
{"material": "P-4m2 AlInAs₂(112) [zincblende (110)] on F-43m LiZnN(110)", "family": "junctions of semiconductors and insulators", "design": {"substrate": "LiZnN", "film": "AlInAs2", "fit": 1}, "method": "One abrupt interface between two stoichiometric slabs in vacuum, at 0 K, with the film strained to the substrate. Indices are on the axes of each space group's standard setting. Each crystal was relaxed beforehand in r²SCAN+rVV10 in VASP. The learned potential PET-MAD ranked its faces and endings, and with D3 chose the arrangement, and but for magnetic metals and some other magnets set the film's thinning and inner displacements and each slab's far face, which DFT holds as they are. r²SCAN+rVV10 in our DFT code (PAW, 480 eV, dipole correction) relaxed up to 6 Å on each side of the interface, and the same atoms of each slab alone, for up to three pairs of endings. The values are those of the pair with the highest work of separation less the cost of its two cuts, which is the potential's less what the bare slabs gain in DFT. Band edges are those of the unstrained bulk crystals in HSE06, plus any spin–orbit shift from r²SCAN in VASP, lined up by the atoms' potentials in each slab's middle, and followed to the interface along any field there.", "check_against_measurements": {"summary": "The valence offsets were compared with published measurements on 103 pairs, whatever face was measured, and the conduction offsets on 40, many of them derived from measured gaps. They were 0.91 and 0.93 eV off (root mean square). Half of the valence offsets were within 0.38 eV, but 19 missed by over 1 eV, and the worst by 3.9 eV. Sorted afterwards, those with a face that is said to be made neutral by a partly filled plane, or with a warning of a field, did no better than predicting no change, and those with a gap of over 6 eV were about 1.2 eV off. The work and the dipole are unchecked. About a fifth of the library was added after this comparison: most of its magnets, ordered alloys and semimetals, every crystal of over 24 atoms, and those with Pr, Nd or a noble gas.", "properties": {"valence offset": {"bar": "missed, with a mean error in a change of 0.92 eV, against a bar of 0.35 and 1.76 for predicting no change", "least_change_taken_as_resolved": "0.95 eV"}, "conduction offset": {"bar": "missed, with a mean error in a change of 0.70 eV, against a bar of 0.35 and 1.42 for predicting no change", "least_change_taken_as_resolved": "0.95 eV"}}}, "known_limit": "Our DFT code often warns that a k-mesh, which is shifted off Γ, lacks the crystal's symmetry. For 107 bulk crystals with that warning, the HSE06 gaps were within 0.1 eV of VASP's. Its effect on the slabs is untested.", "warnings": ["AlInAs₂ is a small ordered cell, which stands for a crystal whose mixed atoms are usually disordered. Its gap and band edges may differ from a random one's by a few tenths of an eV.", "Nothing tests how far the two crystals would react in time, or whether this interface could be grown. Other faces, endings or oxygen contents can give very different values."], "caution": "Some of these results are doubtful; see the notes after them.", "substrate": {"formula": "LiZnN", "space_group": "F-43m", "lattice_lengths_A": [4.86, 4.86, 4.86], "face": "(110)", "cells_in_the_ending": 1, "outer_planes_before_relaxing": "LiZnN, LiZnN at 1.7 Å", "on_the_relaxed_bare_face": "each element's outermost atom lies at a depth of 0.0 Å for Li, 0.4 Å for N and 0.6 Å for Zn", "hse06_gap_eV": 1.9, "r2scan_rvv10_gap_without_spin_orbit_coupling_eV": 1.03, "spin_orbit_coupling_included": true, "bare_ionisation_energy_eV": 4.48, "bare_electron_affinity_eV": 2.58}, "film": {"formula": "AlInAs2", "space_group": "P-4m2", "lattice_lengths_A": [4.14, 4.14, 5.898], "face": "(112)", "cells_in_the_ending": 1, "outer_planes_before_relaxing": "AlInAs₂, AlInAs₂ at 2.2 Å", "on_the_relaxed_bare_face": "each element's outermost atom lies at a depth of 0.0 Å for As, 0.7 Å for In and 0.8 Å for Al", "note": "The lattice lengths are the unstrained crystal's, and the bare levels the strained film's.", "hse06_gap_eV": 1.4, "r2scan_rvv10_gap_without_spin_orbit_coupling_eV": 1.22, "spin_orbit_coupling_included": true, "bare_ionisation_energy_eV": 5.4, "bare_electron_affinity_eV": 4.0}, "fit": "1 cell of AlInAs₂(112) on 3 of LiZnN(110), with [1-10] along [1-1-2], in 50.1 Å² and 161 atoms; the film is strained by +1.7% and +1.3% in the plane and −0.9% along its normal", "values": {"valence_offset_eV": 0.37, "conduction_offset_eV": -0.13, "work_of_separation_J_per_m2": 1.09, "shortest_distance_across_A": 1.87, "interface_dipole_eV": 1.3, "alignment": "between types I and II, as the two conduction edges are nearly level"}, "standard_errors": {}, "definitions": {"valence_offset_eV": "The film's valence edge less the substrate's.", "conduction_offset_eV": "The film's conduction edge less the substrate's.", "work_of_separation_J_per_m2": "The energy to part the interface into two relaxed slabs, with the film still strained.", "shortest_distance_across_A": "The shortest distance between an atom of the substrate and one of the film.", "interface_dipole_eV": "How far joining raises the film's levels against the substrate's, from where a common vacuum level puts them."}, "search": ["the learned potential PET-MAD, with D3's dispersion, relaxed 32 placings, and has a work of separation of 1.17 J/m² for this one", "LiZnN ends, before relaxing and in one cell of its face, in LiZnN, LiZnN at 1.7 Å", "AlInAs₂ ends, before relaxing and in one cell of its face, in AlInAs₂, AlInAs₂ at 2.2 Å", "AlInAs₂'s indices are on its ordered cell's axes, and its (112) is the (110) face of its parent zincblende"], "other_endings": [], "bonding": "shortest distance across 1.87 Å (Al–N, the film's atom first); contacts within 1.17 times their covalent radii and 0.7 Å of both atoms' shortest: Al–N 2.0 per nm² at 1.87 Å, As–N 2.0 per nm² at 2.00 Å, As–Li 6.0 per nm² at 2.53–2.63 Å, In–Zn 2.0 per nm² at 2.57 Å, As–Zn 2.0 per nm² at 2.73 Å, In–Li 4.0 per nm² at 2.82–2.98 Å", "structure": {"cell_A": [[3.436, 4.86, 0.0], [-6.873, 4.86, 0.0], [0.0, 0.0, 57.6]], "symbols": "Li Zn N Li Zn N Li Zn N Li Zn N Li Zn N Li Zn N Li Zn N Li Zn N Li Zn N Li Zn N Li Zn N Li Zn N Li Zn N Li Zn N Li Zn N Li Zn N Li Zn N Li Zn N Li Zn N Li Zn N Li Zn N Li Zn N Li Zn N Li Zn N Li Zn N Li Zn N Li Zn N Li Zn N Li Zn N Li Zn N Li Zn N Li Zn N Li Zn N Li Zn N Li Zn N Li Zn N Li Zn N Li Zn N Li Zn N As In Al As As In Al As As In Al As As In Al As As In Al As As In Al As As In Al As As In Al As As In Al As As In Al As As In Al As", "substrate_atoms": 117, "positions_from_the_learned_potential_A": [[-0.0, 4.86, 6.92], [-3.44, 7.51, 7.44], [-1.72, 8.48, 7.28], [-1.72, 7.24, 9.02], [-5.16, 4.84, 8.88], [-3.44, 6.07, 8.91], [-0.0, 0.0, 10.64], [-3.44, 2.45, 10.68], [-5.15, 3.65, 10.67], [-1.72, 7.29, 12.36], [-1.72, 4.86, 12.36], [-0.0, 6.07, 12.36], [-3.44, 4.86, 14.08], [-3.44, 7.29, 14.08], [-5.15, 3.64, 14.08], [-1.72, 7.29, 15.8], [-1.72, 4.86, 15.8], [-3.44, 6.07, 15.8], [-0.0, 4.86, 17.52], [-3.44, 7.29, 17.52], [-5.15, 3.64, 17.52], [-1.72, 7.29, 19.24], [-1.72, 4.86, 19.24], [-3.44, 6.07, 19.24], [-3.44, 4.86, 20.96], [-3.44, 2.43, 20.96], [-1.72, 8.5, 20.96], [-1.72, 7.29, 22.67], [-5.15, 4.86, 22.67], [-0.0, 6.07, 22.67], [-3.44, 4.86, 24.37], [-3.45, 7.31, 24.36], [-5.14, 3.65, 24.39], [-1.69, 7.27, 26.01], [-1.79, 4.87, 26.17], [-3.44, 6.08, 26.03], [-2.34, 4.6, 29.11], [-3.43, 7.21, 27.61], [-1.79, 8.45, 27.78], [-3.44, 4.86, 6.92], [0.0, 2.65, 7.44], [1.72, 3.62, 7.28], [-5.15, 7.24, 9.02], [1.72, 4.84, 8.88], [0.0, 1.21, 8.91], [-0.0, 4.86, 10.64], [-3.44, 7.31, 10.68], [1.72, 3.65, 10.67], [1.72, 2.43, 12.36], [-5.15, 4.86, 12.36], [-3.44, 6.07, 12.36], [0.0, 0.0, 14.08], [-0.0, 2.43, 14.08], [1.72, 3.64, 14.08], [-5.15, 7.29, 15.8], [-5.15, 4.86, 15.8], [0.0, 1.21, 15.8], [-3.44, 4.86, 17.52], [-0.0, 2.43, 17.52], [1.72, 3.64, 17.52], [-5.15, 7.29, 19.24], [-5.15, 4.86, 19.24], [-0.0, 1.21, 19.24], [0.0, 0.0, 20.96], [-3.44, 7.29, 20.96], [1.72, 3.64, 20.96], [1.72, 2.43, 22.67], [1.72, 4.86, 22.67], [-3.44, 6.07, 22.67], [-6.82, 4.86, 24.41], [-0.01, 2.43, 24.36], [1.7, 3.65, 24.42], [1.63, 2.41, 26.08], [-5.08, 4.87, 26.19], [0.01, 1.18, 26.1], [3.42, 4.83, 27.83], [-0.09, 2.39, 27.92], [1.74, 3.43, 27.93], [-0.0, 0.0, 6.92], [-3.44, 2.65, 7.44], [-1.72, 3.62, 7.28], [-1.72, 2.38, 9.02], [-1.72, 4.84, 8.88], [0.0, 6.07, 8.91], [-3.44, 4.86, 10.64], [0.0, 2.45, 10.68], [-1.72, 3.65, 10.67], [-1.72, 2.43, 12.36], [1.72, 4.86, 12.36], [-0.0, 1.21, 12.36], [-0.0, 4.86, 14.08], [-3.44, 2.43, 14.08], [-1.72, 3.64, 14.08], [-1.72, 2.43, 15.8], [1.72, 4.86, 15.8], [0.0, 6.07, 15.8], [-0.0, 0.0, 17.52], [-3.44, 2.43, 17.52], [-1.72, 3.64, 17.52], [-1.72, 2.43, 19.24], [1.72, 4.86, 19.24], [-0.0, 6.07, 19.24], [-0.0, 4.86, 20.96], [-0.0, 2.43, 20.96], [-1.72, 3.64, 20.96], [-1.72, 2.43, 22.67], [-1.72, 4.86, 22.67], [-0.0, 1.21, 22.67], [-0.05, 4.86, 24.4], [-3.41, 2.44, 24.36], [-1.72, 3.65, 24.36], [-1.66, 2.46, 26.05], [1.7, 4.94, 26.05], [-0.0, 6.08, 26.12], [-0.04, 4.82, 27.95], [-3.4, 2.63, 27.67], [-1.68, 3.6, 27.66], [-0.67, 5.87, 50.68], [-1.86, 8.08, 49.94], [1.63, 5.63, 49.88], [-4.4, 8.29, 50.51], [-0.65, 2.31, 48.4], [-1.59, 4.78, 48.44], [-5.03, 7.22, 48.38], [-4.23, 4.86, 48.22], [-4.11, 8.38, 46.37], [1.8, 5.98, 46.25], [-5.04, 3.57, 46.25], [-0.84, 6.04, 46.21], [-4.1, 4.76, 44.3], [-5.06, 7.22, 44.21], [-1.61, 4.8, 44.21], [-0.83, 2.43, 44.13], [-0.68, 5.98, 42.24], [-1.64, 8.44, 42.16], [-1.62, 1.17, 42.15], [-4.28, 8.52, 42.07], [-0.69, 2.34, 40.18], [-1.65, 4.8, 40.1], [-5.07, 7.25, 40.1], [-4.29, 4.88, 40.01], [-4.14, 8.43, 38.12], [1.77, 6.03, 38.04], [-5.08, 3.62, 38.04], [-0.87, 6.11, 37.96], [-4.16, 4.79, 36.06], [-5.11, 7.25, 35.98], [-1.66, 4.84, 35.98], [-0.88, 2.47, 35.9], [-0.74, 6.07, 34.08], [-5.06, 3.69, 33.84], [1.73, 5.99, 34.01], [-4.26, 8.52, 33.78], [-0.75, 2.42, 32.18], [-1.65, 4.88, 31.97], [-5.21, 7.2, 31.89], [-4.34, 4.9, 31.54], [2.39, 3.54, 29.83], [-1.32, 1.34, 29.94], [-1.88, 8.3, 29.65], [-0.61, 6.24, 29.96]], "relaxed_positions_A": [[-0.0, 4.86, 6.92], [-3.44, 7.51, 7.44], [-1.72, 8.48, 7.28], [-1.72, 7.24, 9.02], [-5.16, 4.84, 8.88], [-3.44, 6.07, 8.91], [-0.0, 0.0, 10.64], [-3.44, 2.45, 10.68], [-5.15, 3.65, 10.67], [-1.72, 7.29, 12.36], [-1.72, 4.86, 12.36], [0.0, 6.07, 12.36], [-3.44, 4.86, 14.08], [-3.44, 7.29, 14.08], [-5.15, 3.64, 14.08], [-1.72, 7.29, 15.8], [-1.72, 4.86, 15.8], [-3.44, 6.07, 15.8], [0.0, 4.86, 17.52], [-3.44, 7.29, 17.52], [-5.15, 3.64, 17.52], [-1.72, 7.29, 19.24], [-1.72, 4.86, 19.24], [-3.44, 6.07, 19.24], [-3.44, 4.86, 20.96], [-3.44, 2.43, 20.96], [-1.72, 8.5, 20.96], [-1.72, 7.29, 22.67], [-5.15, 4.86, 22.67], [0.0, 6.07, 22.67], [-3.44, 4.87, 24.38], [-3.46, 7.32, 24.37], [-5.14, 3.65, 24.4], [-1.69, 7.27, 26.01], [-1.79, 4.89, 26.18], [-3.45, 6.09, 26.02], [-2.34, 4.66, 29.09], [-3.45, 7.21, 27.59], [-1.8, 8.45, 27.8], [-3.44, 4.86, 6.92], [0.0, 2.65, 7.44], [1.72, 3.62, 7.28], [-5.15, 7.24, 9.02], [1.72, 4.84, 8.88], [0.0, 1.21, 8.91], [-0.0, 4.86, 10.64], [-3.44, 7.31, 10.68], [1.72, 3.65, 10.67], [1.72, 2.43, 12.36], [-5.15, 4.86, 12.36], [-3.44, 6.07, 12.36], [0.0, 0.0, 14.08], [0.0, 2.43, 14.08], [1.72, 3.64, 14.08], [-5.15, 7.29, 15.8], [-5.15, 4.86, 15.8], [0.0, 1.21, 15.8], [-3.44, 4.86, 17.52], [0.0, 2.43, 17.52], [1.72, 3.64, 17.52], [-5.15, 7.29, 19.24], [-5.15, 4.86, 19.24], [0.0, 1.21, 19.24], [0.0, 0.0, 20.96], [-3.44, 7.29, 20.96], [1.72, 3.64, 20.96], [1.72, 2.43, 22.67], [1.72, 4.86, 22.67], [-3.44, 6.07, 22.67], [-6.81, 4.87, 24.43], [-0.01, 2.43, 24.36], [1.7, 3.66, 24.42], [1.6, 2.43, 26.11], [-5.07, 4.87, 26.21], [0.01, 1.19, 26.11], [3.4, 4.83, 27.84], [-0.11, 2.39, 27.97], [1.75, 3.41, 27.99], [-0.0, 0.0, 6.92], [-3.44, 2.65, 7.44], [-1.72, 3.62, 7.28], [-1.72, 2.38, 9.02], [-1.72, 4.84, 8.88], [0.0, 6.07, 8.91], [-3.44, 4.86, 10.64], [0.0, 2.45, 10.68], [-1.72, 3.65, 10.67], [-1.72, 2.43, 12.36], [1.72, 4.86, 12.36], [0.0, 1.21, 12.36], [0.0, 4.86, 14.08], [-3.44, 2.43, 14.08], [-1.72, 3.64, 14.08], [-1.72, 2.43, 15.8], [1.72, 4.86, 15.8], [0.0, 6.07, 15.8], [0.0, 0.0, 17.52], [-3.44, 2.43, 17.52], [-1.72, 3.64, 17.52], [-1.72, 2.43, 19.24], [1.72, 4.86, 19.24], [0.0, 6.07, 19.24], [0.0, 4.86, 20.96], [0.0, 2.43, 20.96], [-1.72, 3.64, 20.96], [-1.72, 2.43, 22.67], [-1.72, 4.86, 22.67], [0.0, 1.21, 22.67], [-0.07, 4.86, 24.41], [-3.4, 2.44, 24.37], [-1.71, 3.65, 24.36], [-1.63, 2.49, 26.06], [1.7, 4.98, 26.03], [-0.0, 6.09, 26.12], [-0.03, 4.82, 27.95], [-3.39, 2.65, 27.67], [-1.68, 3.62, 27.66], [-0.67, 5.84, 50.73], [-1.87, 8.05, 49.99], [1.62, 5.6, 49.94], [-4.41, 8.25, 50.56], [-0.66, 2.28, 48.45], [-1.59, 4.75, 48.49], [-5.04, 7.18, 48.44], [-4.24, 4.82, 48.28], [-4.11, 8.35, 46.42], [1.79, 5.95, 46.3], [-5.05, 3.53, 46.3], [-0.85, 6.01, 46.26], [-4.11, 4.72, 44.35], [-5.07, 7.18, 44.27], [-1.62, 4.77, 44.27], [-0.84, 2.4, 44.18], [-0.69, 5.95, 42.29], [-1.65, 8.41, 42.21], [-1.63, 1.13, 42.21], [-4.29, 8.48, 42.13], [-0.7, 2.31, 40.23], [-1.66, 4.77, 40.15], [-5.08, 7.22, 40.15], [-4.3, 4.85, 40.07], [-4.15, 8.39, 38.17], [1.76, 5.99, 38.09], [-5.09, 3.58, 38.09], [-0.88, 6.07, 38.01], [-4.16, 4.76, 36.12], [-5.12, 7.22, 36.03], [-1.67, 4.81, 36.03], [-0.89, 2.44, 35.95], [-0.75, 6.03, 34.12], [-5.06, 3.65, 33.88], [1.73, 5.96, 34.04], [-4.27, 8.48, 33.83], [-0.75, 2.4, 32.24], [-1.64, 4.87, 31.98], [-5.22, 7.15, 31.93], [-4.34, 4.86, 31.6], [2.41, 3.51, 29.88], [-1.28, 1.3, 29.98], [-1.88, 8.28, 29.66], [-0.58, 6.24, 29.99]], "largest_force_eV_per_A": 0.018}, "notes_on_the_results": {"warnings": ["The joined cell has rearranged, moving an atom of Li in LiZnN by 1.7 Å, and another search could end elsewhere.", "The crystals have begun to react or mix, and the values include that. These atoms have lost at least half of their shortest bonds to their own crystal, and are bonded to the other: 1 Li of LiZnN (from N to As)."]}, "run_times": ["structure search with the learned potential PET-MAD and D3 (161 atoms): 353 s on 16 vCPUs (AMD EPYC).", "r²SCAN+rVV10 potentials and edges of a bulk crystal in our DFT code, 2 runs (3 to 4 atoms): 3 to 4 s each on 16 vCPUs (AMD EPYC).", "HSE06 band edges of a bulk crystal in our DFT code, 2 runs (3 to 4 atoms): 5 to 7 s each on 16 vCPUs (AMD EPYC).", "r²SCAN+rVV10 relaxation of a slab in our DFT code, 3 runs (44 to 161 atoms): 60 to 570 s each on 16 vCPUs (AMD EPYC, Intel Xeon).", "r²SCAN+rVV10 single point of a slab in our DFT code, 3 runs (44 to 161 atoms): 77 to 414 s each on 16 vCPUs (AMD EPYC, Intel Xeon)."]}